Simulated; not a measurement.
{"property": "segregation of a dopant, solute or vacancy to a planar fault", "host": "ZnO", "host_structure": "wurtzite", "fault": "I1 stacking fault on (0 0 0 1)", "guest": "Co on a site of Zn, neutral", "series": ["Guests on sites of Zn at the I1 stacking fault on (0 0 0 1) in wurtzite ZnO"], "definition": "A segregation energy is that of the cell with the guest at a site, less that with it at the reference, 11.4 Å from the fault's middle. A negative one means that the fault binds the guest. The record is for this charge alone, which needn't be the stable one.", "method": "r²SCAN, with plane waves and PAW, in a fixed periodic cell of 216 sites, in which the faults lie 23 Å apart and the guest 11.2 Å from its images. The learned potential PET-MAD, which knows no charge, relaxed 24 starts, with the guest or its neighbours pushed off each site. r²SCAN relaxed every atom, from each ideal site, shaken and without symmetry. The plane waves faded out smoothly about a cutoff of 540 eV, with Gaussian smearing of 0.01 eV, and energies are taken to zero width. The k-mesh was 2×2×1, shifted off Γ. The DFT code's search for lower electronic states ran on each final structure, and included magnetic ones. HSE06 and PBEsol repeated the main sites as single points on r²SCAN's structures, at 510 and 510 eV. The structures were scaled by 0.999 for PBEsol, which brings the pure host to that functional's own volume. There is no spin–orbit coupling, and no vibration or temperature. Neighbours are listed out to 2.40 Å, or to 1.22 times the nearest one's distance if that is more.", "known_errors": "No segregation energy has been checked against a measurement. Wider or longer cells moved ten guests' energies by 0.003 eV (3%) on average, and at most by 0.019. A search with about three times the starts, and harder shakes, changed one of 32 cases drawn at random by over 0.01 eV: an interstitial H, by 0.08. None of those guests had a lone pair.", "segregation_energy_on_the_site_nearest_the_fault's_middle_eV": {"r2SCAN": -0.007, "HSE06": -0.005, "PBEsol": -0.012}, "agreement": "A method is within 0.01 of zero, so the sign is unsure. They span 0.007, or 88% of their mean size.", "sites": [{"height_ang": -0.99, "segregation_energy_eV": {"r2SCAN": -0.007, "HSE06": -0.005, "PBEsol": -0.012}, "r2SCAN": {"without_the_guest": {"stacking": "cubic", "neighbours_ang": "3 O at 1.971, 1 O at 1.983", "bader_charge_e": 1.29}, "neighbours_ang": "3 O at 1.975, 1 O at 1.984", "move_off_the_site_ang": 0.0, "bader_charge_e": 1.28, "moment_muB": 2.61, "gap_on_a_mesh_that_misses_the_band_edges_eV": 0.72}}, {"height_ang": 1.62, "segregation_energy_eV": {"r2SCAN": -0.006, "HSE06": -0.001, "PBEsol": -0.011}, "r2SCAN": {"without_the_guest": {"stacking": "hexagonal", "neighbours_ang": "3 O at 1.971, 1 O at 1.978", "bader_charge_e": 1.28}, "neighbours_ang": "3 O at 1.973, 1 O at 1.983", "move_off_the_site_ang": 0.0, "bader_charge_e": 1.28, "moment_muB": 2.6, "gap_on_a_mesh_that_misses_the_band_edges_eV": 0.77}}, {"height_ang": -3.6, "segregation_energy_eV": {"r2SCAN": 0.0}, "r2SCAN": {"without_the_guest": {"stacking": "hexagonal", "neighbours_ang": "3 O at 1.971, 1 O at 1.978", "bader_charge_e": 1.29}, "neighbours_ang": "3 O at 1.974, 1 O at 1.984", "move_off_the_site_ang": 0.01, "bader_charge_e": 1.28, "moment_muB": 2.61, "gap_on_a_mesh_that_misses_the_band_edges_eV": 0.7}}, {"height_ang": 4.23, "segregation_energy_eV": {"r2SCAN": 0.0}, "r2SCAN": {"without_the_guest": {"stacking": "hexagonal", "neighbours_ang": "3 O at 1.971, 1 O at 1.978", "bader_charge_e": 1.29}, "neighbours_ang": "3 O at 1.974, 1 O at 1.984", "move_off_the_site_ang": 0.01, "bader_charge_e": 1.28, "moment_muB": 2.61, "gap_on_a_mesh_that_misses_the_band_edges_eV": 0.76}}, {"height_ang": 9.44, "segregation_energy_eV": {"r2SCAN": 0.0}, "r2SCAN": {"without_the_guest": {"stacking": "hexagonal", "neighbours_ang": "3 O at 1.971, 1 O at 1.978", "bader_charge_e": 1.29}, "neighbours_ang": "3 O at 1.974, 1 O at 1.985", "move_off_the_site_ang": 0.01, "bader_charge_e": 1.28, "moment_muB": 2.61, "gap_on_a_mesh_that_misses_the_band_edges_eV": 0.73}}, {"height_ang": -11.42, "role": "the reference", "stands_at_eV": 0.0, "r2SCAN": {"without_the_guest": {"stacking": "hexagonal", "neighbours_ang": "3 O at 1.971, 1 O at 1.978", "bader_charge_e": 1.29}, "neighbours_ang": "3 O at 1.974, 1 O at 1.984", "move_off_the_site_ang": 0.01, "bader_charge_e": 1.28, "moment_muB": 2.61, "gap_on_a_mesh_that_misses_the_band_edges_eV": 0.72}}], "change_in_the_fault's_energy_for_each_percent_of_those_sites_mJ_per_m2": {"about": "It's an estimate for dilute guests spread at random, with no segregation. One part sums the energies on the 4 atomic planes of Zn nearest the fault, and is uncertain by about 0.4, from the reference alone. The other is from the clean fault's energies in the DFT code under biaxial strains of ±2%, as each per cent changes the lattice by +0%, taken as alike along all axes.", "r2SCAN": -0.2, "its_parts": {"from_the_sites": -0.2, "from_the_lattice": 0.0}}, "relaxation_volume_at_the_reference_from_the_cell's_pressure_r2SCAN_ang3": 0.0, "clean_fault_r2SCAN": {"energy_mJ_per_m2": 34.0, "expansion_along_the_normal_ang": 0.012, "volume_for_each_site_ang3": 11.82}, "perfect_crystal_r2SCAN": {"space_group": "P6_3mc (186)", "unstrained_cell_to_which_the_indices_refer": {"a_ang": 3.236, "b_ang": 3.236, "c_ang": 5.212, "alpha": 90.0, "beta": 90.0, "gamma": 120.0}, "bulk_modulus_at_fixed_shape_and_sites_GPa": 150, "unstrained_gap_eV": 1.26}, "structures_r2SCAN": {"about": "The atoms are those nearest the guest, in Å from it, with z along the fault's normal.", "cell_ang": [[9.707, -5.604, 0.0], [0.0, 11.208, 0.0], [-1.618, 0.934, 23.465]], "at_a_height_of_-0.99_ang": ["Co 0.000 0.000 0.000", "O 1.621 -0.936 -0.630", "O -1.621 -0.936 -0.630", "O 0.001 1.872 -0.629", "O 0.000 0.000 1.984", "Zn 1.619 -0.934 -2.605", "Zn -1.618 -0.934 -2.606", "Zn 0.000 1.869 -2.605", "Zn 1.617 0.934 2.613", "Zn 0.000 -1.867 2.613", "Zn -1.617 0.934 2.613", "O 0.000 0.000 -3.233", "Zn -1.617 -2.802 0.002", "Zn 1.618 -2.802 0.002", "Zn -3.235 0.000 0.002", "Zn -1.617 2.802 0.002", "Zn 1.618 2.802 0.002", "Zn 3.236 0.000 0.002"], "at_the_reference": ["Co 0.000 0.000 0.000", "O -1.622 -0.936 -0.624", "O 1.622 -0.936 -0.624", "O 0.000 1.873 -0.624", "O 0.000 0.000 1.984", "Zn 1.619 -0.934 -2.600", "Zn -1.619 -0.935 -2.600", "Zn 0.000 1.870 -2.600", "Zn -1.617 -0.933 2.611", "Zn 1.617 -0.933 2.611", "Zn 0.000 1.867 2.611", "O 0.000 0.000 -3.227", "Zn 1.618 2.803 0.007", "Zn 3.236 0.001 0.007", "Zn -1.618 -2.802 0.007", "Zn 1.618 -2.802 0.007", "Zn -3.236 0.000 0.007", "Zn -1.618 2.803 0.007"]}, "run_times": ["r²SCAN relaxation of the perfect crystal, in the DFT code (4 atoms): 13 s on 8 vCPUs (AMD EPYC).", "r²SCAN relaxation of a fault, with single points of it and of the perfect crystal, in the DFT code (18 atoms): 54 s on 16 vCPUs (AMD EPYC).", "a search of a guest's sites and forms on the learned potential PET-MAD (216 atoms): 104 s on 16 vCPUs (AMD EPYC).", "r²SCAN runs of the wide cell without a guest, in the DFT code, 2 runs (216 atoms): 23 to 176 s each on 16 vCPUs (AMD EPYC).", "r²SCAN relaxation and single point of a guest at one site, in the DFT code, 6 runs (216 atoms): 731 to 2,436 s each on 16 vCPUs (AMD EPYC, Intel Xeon).", "HSE06 single points on r²SCAN's structures, in the DFT code (216 atoms): 93 s on one H100.", "PBEsol search for the perfect crystal's volume, in the DFT code (4 atoms): 4 s on 8 vCPUs (AMD EPYC).", "PBEsol single points on r²SCAN's structures, in the DFT code, 3 runs (216 atoms): 554 to 765 s each on 16 vCPUs (AMD EPYC, Intel Xeon)."]}